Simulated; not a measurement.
{"formula": "BaIr2GaGe", "space_group": "P4/nmm", "property": "orbital make-up of the electronic states", "method": {"name": "r²SCAN, with Löwdin's projections of the states", "program": "our DFT code", "known_error": "In our tests on 61 crystals, our DFT code and VASP agreed within 0.05 eV on a centre and 1 point on a share nine times in ten, but another choice of orbitals often changes a share by 10 to 60% of itself, and typically moves a centre by 0.1 eV, or by 0.3 for an early metal's d and 0.7 for a metal's p."}, "notes": ["Our DFT code projects the states on free atoms' orbitals, made orthogonal by Löwdin's method, and our own script averages over energy, so counts and shares are approximate.", "A shell's centre is the mean energy of the middle 80% of its filled states, over all its element's atoms, and its marks are the means around their 10% and 90% points. Its count includes its share of the bonds, so a formally empty shell has one too.", "Energies are from the Fermi level, and states are counted down to −12 eV, or −17 for Ba 5p, Ga 4s, Ga 4p, Ge 4s and Ge 4p. A shell may have gaps between its marks, so its centre is a mean and needn't be a level. Weight in a distant band can pull a mark far out, and the centre too.", "Densities of states are of both spins, and are converged to about 5%, except beside narrow peaks and in dips. Those at the Fermi level are averaged over about 0.1 eV, so beside a steep edge they take in its tail.", "The rest of the states lies in shells that aren't named, such as most elements' outer s, or in no orbital, as between the atoms. Most metals' empty p shells aren't projected on, so their neighbours' counts and shares take in part of that weight.", "The empty d shell of Ba is projected on for the shares, and not for the counts.", "The d shell of Ba is wide enough to take in part of the neighbours' states, so its weight at the Fermi level can be too high.", "These states are calculated without spin–orbit coupling, which would split Ba 5p and Ir 5d."], "structure": {"origin_choice": 2, "cell": {"a": 4.299, "c": 10.755}, "sites": [["Ba", "2c", 0.25, 0.25, 0.2515], ["Ir", "2a", 0.75, 0.25, 0], ["Ir", "2c", 0.25, 0.25, 0.6295], ["Ga", "2b", 0.75, 0.25, 0.5], ["Ge", "2c", 0.25, 0.25, 0.8808]], "relaxed_in": "r²SCAN", "starting_structure": "a guess, made by putting other elements into a known structure and scaling its cell"}, "values": {"filled_shells": {"Ba 5p": {"electrons_per_atom": 5.9, "centre_eV": -13.08, "lower_mark_eV": -13.4, "upper_mark_eV": -10.9}, "Ir 5d": {"electrons_per_atom": 8.2, "centre_eV": -2.65, "lower_mark_eV": -4.8, "upper_mark_eV": -1.3}, "Ga 4s": {"electrons_per_atom": 1.3, "centre_eV": -6.69, "lower_mark_eV": -8.9, "upper_mark_eV": -2.0}, "Ga 4p": {"electrons_per_atom": 2.0, "centre_eV": -3.83, "lower_mark_eV": -8.9, "upper_mark_eV": -1.1}, "Ge 4s": {"electrons_per_atom": 1.5, "centre_eV": -9.26, "lower_mark_eV": -11.0, "upper_mark_eV": -4.0}, "Ge 4p": {"electrons_per_atom": 3.0, "centre_eV": -3.84, "lower_mark_eV": -6.7, "upper_mark_eV": -1.2}}, "states_at_the_fermi_level_per_eV_per_atom": 0.35, "mean_states_per_eV_per_atom_in_ranges_from_the_fermi_level": {"−1.5 to 0 eV": 0.46, "−0.3 to 0 eV": 0.35, "0 to 0.3 eV": 0.4, "0 to 1.5 eV": 0.55}, "shares_at_the_fermi_level_percent": {"Ir 5d": 39, "Ba 5d": 18, "Ga 4p": 14, "Ge 4p": 10, "Ga 4s": 5, "Ge 4s": 4, "the rest": 10}, "states_at_the_fermi_level_per_eV_per_atom_of_its_element": {"Ba 5d": 0.31, "Ir 5d": 0.35, "Ga 4s": 0.085, "Ga 4p": 0.25, "Ge 4s": 0.07, "Ge 4p": 0.18}}, "ground_state": {"method": "r²SCAN", "program": "our DFT code", "energy_above_hull_meV_per_atom": 88, "magnetic_order": "none"}, "notes_on_the_results": {"notes": ["Within 1.5 eV of the Fermi level the density of states, per eV and atom and averaged over about 0.1 eV, is highest (0.81) at +0.95 eV. Within 1.5 eV of the Fermi level it is lowest (0.34) at −0.20 eV."]}, "run_times": {"this_property": ["Our DFT code, r²SCAN single point with density of states, 2 runs (10 atoms, 256 k-points, 1,350-point k-mesh for the density of states): 10 to 12 s each on 16 vCPUs (AMD EPYC).", "Of these, the runs added for the analysis of the shells (methods run: r²SCAN) used 2.7 vCPU-minutes.", "Of these, the runs added for the analysis of the Fermi level (methods run: r²SCAN) used 3.2 vCPU-minutes.", "A calculation may also rest on runs that weren't added for it."]}}